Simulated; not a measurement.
{"material": "amorphous Mg₅₅Si₄₅ oxynitride with 22% N", "family": "silicate, aluminate and oxynitride glasses", "design": {"Al": 0, "Mg": 55, "Sr": 0, "La": 0, "Y": 0, "Sc": 0, "Ta": 0, "Ti": 0, "nitrogen": 22}, "nominal_atomic_percent": {"Mg": 23.85, "Si": 19.51, "O": 44.18, "N": 12.46}, "method": "One small cell of this glass, which a learned potential quenched from the melt. r²SCAN in the DFT code relaxed the atoms without spin, in a cell whose volume the potential had set, and HSE06 was run on the result. A gap lies between a cell's highest filled and lowest empty levels at Γ, so tail and defect states count. The formation energy is from the elements' crystals and O₂ and N₂ molecules, with no correction. The quench is many orders of magnitude faster than any real melt's, and the glass has no hydrogen or pores, so a deposited film may be denser or lighter. This composition may crystallise, unmix or lose nitrogen when it is really melted.", "check_against_measurements": "None of these values has been checked against measurements.", "atoms_in_the_cell": {"Mg": 19, "N": 10, "O": 36, "Si": 16}, "shows_crystalline_order": false, "formation_energy_ev_per_atom": -2.488, "r2scan_gap_ev": 3.505, "hse06_gap_ev": 4.426, "relaxation": {"converged": true, "steps": 5, "energy_change_ev": -0.071, "largest_force_left_ev_per_angstrom": 0.051}, "structure_from_the_learned_potential": {"cubic_cell_side_angstrom": 9.893, "positions_angstrom": {"Mg": [[7.081, 5.741, 4.438], [9.78, 0.892, 9.34], [7.447, 2.62, 5.442], [0.766, 5.689, 2.373], [6.572, 7.773, 6.669], [9.756, 1.348, 3.507], [5.356, 1.036, 8.099], [1.227, 5.405, 5.225], [7.38, 1.232, 1.131], [0.398, 4.03, 9.825], [3.179, 9.135, 6.348], [3.198, 4.487, 0.061], [4.13, 2.481, 5.47], [2.697, 9.21, 9.607], [4.306, 6.107, 5.468], [5.531, 9.693, 4.789], [7.92, 6.212, 1.236], [0.278, 2.657, 6.528], [8.242, 0.3, 6.538]], "N": [[3.905, 3.123, 8.581], [8.407, 9.442, 0.42], [4.318, 5.978, 8.512], [6.611, 7.259, 9.804], [1.817, 1.818, 3.124], [6.601, 4.322, 1.837], [6.228, 9.354, 2.788], [9.341, 9.124, 3.083], [5.85, 0.248, 0.111], [2.173, 8.011, 7.998]], "O": [[1.136, 2.355, 8.638], [8.132, 2.566, 7.299], [1.86, 3.932, 1.288], [9.165, 4.595, 1.766], [1.06, 9.625, 0.683], [7.645, 7.013, 3.1], [1.83, 4.519, 3.705], [4.224, 8.134, 0.684], [5.848, 1.451, 6.019], [1.042, 8.715, 5.649], [7.461, 8.839, 5.102], [1.738, 5.367, 8.926], [9.121, 1.532, 5.289], [8.278, 2.137, 2.544], [7.896, 4.04, 4.189], [2.321, 2.525, 6.365], [3.289, 0.632, 7.988], [9.83, 7.144, 1.19], [2.613, 5.973, 6.381], [9.828, 9.734, 7.683], [8.428, 2.521, 9.795], [4.799, 8.047, 5.866], [6.317, 3.989, 8.605], [0.591, 6.774, 4.012], [3.803, 0.375, 1.959], [3.679, 0.546, 4.676], [2.064, 8.926, 3.328], [9.557, 7.101, 7.353], [5.181, 5.634, 3.821], [6.988, 9.254, 7.853], [4.451, 5.621, 1.193], [4.914, 4.302, 6.274], [8.704, 4.854, 8.612], [4.044, 3.492, 2.749], [9.777, 4.631, 6.319], [7.435, 6.009, 6.413]], "Si": [[5.123, 9.438, 1.482], [4.882, 4.333, 7.899], [7.631, 8.595, 3.447], [0.678, 8.374, 7.269], [8.855, 5.652, 7.14], [7.988, 3.739, 2.567], [5.129, 4.735, 2.467], [9.692, 8.756, 1.28], [2.64, 2.197, 7.94], [5.012, 6.765, 0.069], [7.023, 8.92, 9.489], [7.811, 3.419, 8.612], [2.361, 3.353, 2.744], [2.608, 6.349, 7.972], [0.732, 8.356, 4.046], [2.815, 0.497, 3.263]]}}, "structure_relaxed_by_dft": {"cubic_cell_side_angstrom": 9.893, "positions_angstrom": {"Mg": [[7.1, 5.741, 4.422], [9.791, 0.903, 9.358], [7.448, 2.618, 5.44], [0.732, 5.716, 2.394], [6.584, 7.778, 6.673], [9.746, 1.331, 3.505], [5.316, 1.095, 8.115], [1.232, 5.39, 5.228], [7.369, 1.227, 1.146], [0.388, 4.044, 9.823], [3.177, 9.131, 6.358], [3.202, 4.474, 0.047], [4.134, 2.469, 5.468], [2.705, 9.211, 9.618], [4.317, 6.118, 5.488], [5.541, 9.691, 4.794], [7.906, 6.201, 1.245], [0.268, 2.641, 6.522], [8.268, 0.264, 6.524]], "N": [[3.902, 3.108, 8.562], [8.417, 9.447, 0.422], [4.301, 5.966, 8.521], [6.609, 7.262, 9.829], [1.817, 1.804, 3.119], [6.603, 4.331, 1.855], [6.246, 9.38, 2.77], [9.348, 9.131, 3.083], [5.842, 0.253, 0.084], [2.176, 8.003, 8.008]], "O": [[1.134, 2.359, 8.631], [8.125, 2.586, 7.29], [1.863, 3.911, 1.269], [9.163, 4.596, 1.768], [1.07, 9.631, 0.696], [7.642, 7.022, 3.093], [1.778, 4.501, 3.686], [4.21, 8.131, 0.658], [5.835, 1.457, 6.031], [1.055, 8.736, 5.662], [7.454, 8.847, 5.088], [1.728, 5.361, 8.919], [9.118, 1.508, 5.29], [8.283, 2.14, 2.544], [7.922, 4.042, 4.19], [2.324, 2.503, 6.357], [3.263, 0.626, 8.002], [9.842, 7.149, 1.196], [2.616, 5.956, 6.385], [9.841, 9.735, 7.699], [8.431, 2.538, 9.788], [4.805, 8.049, 5.895], [6.304, 3.99, 8.601], [0.591, 6.786, 4.043], [3.805, 0.363, 1.942], [3.696, 0.547, 4.658], [2.079, 8.913, 3.347], [9.558, 7.105, 7.329], [5.182, 5.643, 3.831], [7.024, 9.245, 7.854], [4.444, 5.623, 1.198], [4.909, 4.307, 6.272], [8.7, 4.868, 8.609], [4.03, 3.503, 2.771], [9.784, 4.624, 6.318], [7.44, 6.015, 6.401]], "Si": [[5.135, 9.436, 1.466], [4.868, 4.332, 7.891], [7.638, 8.597, 3.437], [0.684, 8.374, 7.279], [8.859, 5.654, 7.126], [7.99, 3.737, 2.572], [5.129, 4.744, 2.476], [9.704, 8.758, 1.285], [2.628, 2.191, 7.929], [5.008, 6.759, 0.064], [7.033, 8.915, 9.488], [7.811, 3.44, 8.604], [2.348, 3.342, 2.727], [2.604, 6.339, 7.969], [0.725, 8.367, 4.061], [2.825, 0.487, 3.256]]}}, "run_times": ["a learned potential's quench at 7 K/ps in LAMMPS, 4 melts to a run, 4 runs (399 to 401 atoms): 3,818 to 4,095 s each on 4 vCPUs (AMD EPYC).", "a learned potential's quench of 6 small cells in LAMMPS (81 atoms): 373 s on 4 vCPUs (AMD EPYC).", "r²SCAN relaxation, 6 runs (78 to 81 atoms): 22 to 26 s each on 16 vCPUs (AMD EPYC, Intel Xeon).", "r²SCAN single point, 6 runs (78 to 81 atoms): 5 to 11 s each on 16 vCPUs (AMD EPYC, Intel Xeon).", "HSE06 single point, 6 runs (78 to 81 atoms): 19 to 24 s each on 16 vCPUs (AMD EPYC)."]}